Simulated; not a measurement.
{"formula": "Ba2Zr6BBr17", "space_group": "I4/m", "property": "band gap", "method": {"name": "HSE06, without phonons or spin–orbit coupling, but for the values that name the coupling", "program": "dft", "known_error": "In our tests on 150 semiconductors to which it gave 1 to 4 eV, HSE06 missed the measured gap by 0.3 eV on average, and was up to about 1 eV too narrow in ionic ones."}, "notes": ["HSE06's band edges were sought on its k-mesh, at points where the ground state's bands lie at or near their edges, and where its own levels pointed to a narrower gap. So a place that symmetry doesn't fix is usually taken from those bands, and is only rough.", "Coordinates of k are in the reciprocal axes of the conventional cell."], "structure": {"cell": {"a": 11.995, "c": 10.345}, "sites": [["Ba", "4d", 0, 0.5, 0.25], ["Zr", "4e", 0, 0, 0.2267], ["Zr", "8h", 0.0696, 0.1811, 0], ["B", "2a", 0, 0, 0], ["Br", "2b", 0, 0, 0.5], ["Br", "8h", 0.1449, 0.4074, 0], ["Br", "8h", 0.1274, 0.712, 0], ["Br", "16i", 0.0839, 0.2075, 0.257]], "relaxed_in": "r²SCAN+rVV10", "starting_structure": "a guess, made by putting other elements into another crystal's structure, and relaxing or resizing it with learned potentials"}, "values": {"band_gap_eV": 1.57, "gap_type": "indirect", "valence_top_at": "zone-boundary point k = (0.5, 0, 0.5)", "conduction_bottom_at": "zone-boundary point k = (1, 0, 0)", "least_direct_gap_eV": 1.6, "least_direct_gap_at": "near k = (0, 0, 0.51)", "band_gap_with_spin_orbit_eV": 1.56}, "ground_state": {"method": "r²SCAN+rVV10", "program": "dft", "energy_above_hull_meV_per_atom": 0, "band_gap_eV": 1.12, "magnetic_order": "none"}, "notes_on_the_results": {"notes": ["The gap with spin–orbit coupling is HSE06's, less the 0.01 eV that the coupling takes from the gap in r²SCAN on this structure."]}, "run_times": {"this_property": ["HSE06 single point with band energies (26 atoms, 3×3×3 k-mesh, bands at 7 k-points): 58 s on 32 vCPUs (Intel Xeon).", "r²SCAN single point (26 atoms, 3×3×3 k-mesh): 24 s on 4 vCPUs (Intel Xeon).", "r²SCAN single point (26 atoms, 4×4×4 k-mesh): 18 s on 16 vCPUs (Intel Xeon).", "r²SCAN single point with band energies, 3 runs (26 atoms, 3×3×3 k-mesh): from 20 s (bands at 35 k-points) to 39 s (bands at 33 k-points) on 16 vCPUs (Intel Xeon), summing to 84 s.", "r²SCAN+SOC single point with band energies (26 atoms, 3×3×3 k-mesh, with a search for the band edges over many further k-points): 69 s on 16 vCPUs (Intel Xeon).", "Together these used 78 vCPU-minutes.", "Of these, the runs added for a study of the band edges with spin–orbit coupling (methods run: r²SCAN, r²SCAN+SOC) used 47 vCPU-minutes.", "A calculation may also rest on runs that weren't added for it."]}}